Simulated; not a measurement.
{"fragment": "Al", "formula": "Al", "covered_by": "C*, about 11 a nm²", "face": "γ-TiAl(110)", "about": "Part of a network of reactions for the thermal atomic layer deposition of TiAl on itself. The slab was cut from the crystal at rev-vdW-DF2's lattice (a = 2.808, c = 4.064 Å), and is 8.4 Å thick, with its lowest 57% of atoms held and Al outermost. Its indices are those of the usual four-atom cell, whose a is √2 times that one. In rev-vdW-DF2 it had the lowest surface energy, by only 1 to 3%, of 8 endings of 5 low-index faces that aren't polar, each in its smallest cell, at chemical potentials midway between those of the film's equilibria with its two neighbouring solids. In rev-vdW-DF2's tests of this slab with Cl, CO and an adatom, a finer k-mesh than the energies' moved an energy of adsorption by up to 0.02 eV (1.3%), a wider cell (where the site was the same) by 0.02 eV (1.4%), and more held layers by 0.09 eV (6.0%), where the percentages are of those energies' mean size. The film is taken to be this form of the crystal, though it may grow in another, or be amorphous. The clean slab has no moment in rev-vdW-DF2, but r²SCAN+rVV10 has a magnetic state that is 5 meV an atom lower, which isn't used.", "method": "Plane-wave PAW DFT. rev-vdW-DF2 made the structures and vibrations, from starts that learned potentials proposed, and r²SCAN+rVV10, optB88-vdW and RPBE are single points on those structures. optB88-vdW is close kin to rev-vdW-DF2, so their agreement shows little. RPBE has no dispersion, so it binds large fragments too weakly, to the slab and to each other. A star marks what is adsorbed. Energies are electronic, with no zero-point energy unless they say so. PET-MAD ran with D3 dispersion.", "no_result": "In DFT no start left it on the surface with the layer and the slab whole, and with no bond to a spectator that would count here as another species. That doesn't show that it can't bind.", "run_times": ["a search for a fragment's layers with the learned potential PET-MAD (102 atoms): 3,092 s on 16 vCPUs (AMD EPYC).", "anneals by molecular dynamics, and relaxations with a learned potential, and not DFT (99 atoms): 102 s on one shared H100.", "relaxations with a learned potential, and not DFT, 2 runs (99 to 100 atoms): 2 s each on one shared H100.", "rev-vdW-DF2 relaxation of a slab, 7 runs (99 to 100 atoms): 61 to 249 s each on 16 vCPUs (AMD EPYC, Intel Xeon).", "rev-vdW-DF2 single point on a slab, with a search for lower electronic states, 2 runs (99 atoms): 29 to 299 s each on 16 vCPUs (AMD EPYC).", "a search for a fragment's poses with the learned potential PET-MAD (85 atoms): 73 s on 16 vCPUs (AMD EPYC).", "a search for a fragment's poses among spectators with the learned potential PET-MAD (100 atoms): 1,027 s on 16 vCPUs (Intel Xeon).", "r²SCAN+rVV10 single point on a slab, with a search for lower electronic states (99 atoms): 168 s on 16 vCPUs (AMD EPYC).", "optB88-vdW single point on a slab, with a search for lower electronic states (99 atoms): 70 s on 16 vCPUs (AMD EPYC).", "RPBE single point on a slab, with a search for lower electronic states (99 atoms): 55 s on 16 vCPUs (AMD EPYC)."]}